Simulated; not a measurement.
{"formula": "FrGd2F7", "space_group": "Cmmm", "property": "magnetic ground state among collinear orders", "method": {"name": "r²SCAN", "program": "dft", "known_error": "On compounds whose moments are Gd's in our tests, it told rightly whether a magnet has a net moment or is an antiferromagnet in 74 of 88, and gave a net moment to 14 of the 68 antiferromagnets."}, "notes": ["The moments are spins alone, and a site's is that within a sphere whose radius is about 0.4 of its atom's shortest bond.", "The values with spin–orbit coupling rest on a further run, with no atom moved and the spins started along c. All the others leave it out.", "Nearly all the compounds of Fr from which the hull is built are copies of like elements' compounds, so a missing competing phase is likelier than usual.", "The gap of a halide in r²SCAN is typically 25 to 35% too narrow, by our tests.", "With spin–orbit coupling a gap in r²SCAN is usually too narrow, so it needn't be nearer the real one than the gap without."], "caution": "Some of these results are doubtful; see the notes after them.", "structure": {"cell": {"a": 7.139, "b": 11.801, "c": 4.487}, "sites": [["Fr", "2a", 0, 0, 0], ["Gd", "4j", 0, 0.3086, 0.5], ["F", "2c", 0.5, 0, 0.5], ["F", "4i", 0, 0.2989, 0], ["F", "8q", 0.1886, 0.1494, 0.5]], "relaxed_in": "r²SCAN", "starting_structure": "a guess, made by putting other elements into another crystal's structure, with its cell estimated from like compounds, by learned potentials and a fit to DFT's volumes"}, "values": {"magnetic_order": "antiferromagnetic", "kind_of_order_is_decided_in_this_method": false, "net_moment_μB_per_formula_unit": 0.0, "site_moments_μB": {"Gd": [6.85, -6.85]}, "with_spin_orbit": {"sizes_of_spin_moments_μB": {"Gd": 6.82}}, "without_it_on_the_same_k_points": {"sizes_of_spin_moments_μB": {"Gd": 6.85}}, "list_of_orders": [{"order": "the ground state's order (spins opposed in none of the Gd–Gd pairs at 3.83 Å, all at 4.49 Å and all at 4.52 Å)", "energy_meV_per_magnetic_atom": -0.4}, {"order": "spins opposed in half of the Gd–Gd pairs at 3.83 Å, all at 4.49 Å and all at 4.52 Å", "energy_meV_per_magnetic_atom": -0.3}, {"order": "spins opposed in all of the Gd–Gd pairs at 3.83 Å, all at 4.49 Å and all at 4.52 Å", "energy_meV_per_magnetic_atom": -0.2}, {"order": "spins opposed in half of the Gd–Gd pairs at 3.83 Å, all at 4.49 Å and none at 4.52 Å", "energy_meV_per_magnetic_atom": -0.2}, {"order": "parallel spins", "energy_meV_per_magnetic_atom": 0}]}, "ground_state": {"method": "r²SCAN", "program": "dft", "energy_above_hull_meV_per_atom": 0}, "notes_on_the_results": {"notes": ["By their coarse meshes of k-points, the list's energies can be several meV off.", "The lowest orders that were compared lie within 1 meV per magnetic atom of each other, so in this method the crystal would order only below about 10 K, if at all, unless other pairs of spins couple more strongly.", "The magnetic order is undecided, since the lowest states are too close to rank with confidence. One of them has a net moment of 14.0 μB per formula unit, and the values are for another. Spins are parallel out to 3.83 Å, and opposed in all of the Gd–Gd pairs at 4.49 Å and in all at 4.52 Å. The pairs that F bridges at over 140° are Gd–F–Gd at 4.49 Å (174°) and 4.52 Å (180°), all opposed.", "This is the lowest state found from 12 collinear starts. The list's distances and energies, per Gd, are from rougher runs with fewer k-points, on the structure relaxed from parallel spins. With the full k-points, and relaxed only where that promised a gain, this state lies 0.3 meV per Gd below parallel spins. Relaxing this order promised next to no gain, so its structure is the one to which the parallel start relaxed. The gap depends on the order: in r²SCAN and on the same k-points, another state, with a net moment of 14.0 μB per formula unit, has a gap that is 0.08 eV narrower. The list leaves out further states, from −0.2 up."]}}